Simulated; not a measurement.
{"subject": "Diffusion of Mo along the coincidence interface of Ir(111) with Ti-terminated TiN(111)", "series": ["Solutes and the host's own atoms diffusing along the coincidence interface of Ir(111) with Ti-terminated TiN(111), in which the moving element changes", "Diffusion of Mo along interfaces of Ir (fcc), in which the liner or cap changes"], "method": "Plane-wave PAW r²SCAN, at a cutoff of 570 eV, with no spin–orbit coupling, zero-point energy, tunnelling or entropy. The periodic cell has 187 sites and one defect, 10.9 Å from its images. Its size is fixed, as are the atoms at its second interface, 13.4 Å away through the Ir and 9.4 Å on the other side. The perfect crystal's cell has 108 sites, and meshes that are about as dense. A learned potential proposed the defect's forms and the hops between them, some of several atoms at once, from 4.5 Å into the Ir, where heights are negative, to 1.0 Å beyond the interface. The guest wasn't tried on the sites of the TiN or inside that, where it may lie lower. An optimiser of ours then relaxed on r²SCAN's forces the forms that might be lowest, and the forms and saddles of the lowest routes, aiming at 0.03 eV/Å, on 4 k-points and with a Gaussian smearing of 0.25 eV. Those runs had no spin. It passed by those of the host's hops that the potential, corrected by the case's DFT results, put about 0.3 eV or more under their route's top. Hops in which atoms pass from site to site in a ring round the cell were left out. Each relaxed hop was traced from end to end, in steps that move no atom by more than about 1 Å, so a short one may have no points but its ends and its top. No frequencies were calculated. Each energy is a single point on 25 k-points, with a search for lower electronic states, extrapolated from a smearing of 0.15 eV. There the program solves a few k-points and interpolates to the rest, and the search's trials take a coarser mesh. The other methods are such single points on r²SCAN's deciding structures, on 25 k-points, scaled to their own volume of Ir: PBEsol (480 eV, lengths × 0.9959) and RPBE (480 eV, lengths × 1.011). Lengths, charges and moments are r²SCAN's. A route is a chain of hops that carries Mo on without end, at least partly along the named direction, and its migration barrier is its highest point over that defect's lowest form. A guest and its vacancy or extra atom travel together, within about half the cell's width, so routes on which they part are left out. Each activation energy counts from the lowest state in its own cell, so where the interface binds the mover it can have a higher one than the crystal and still carry more. An activation energy adds the cost of forming that defect from the lowest state of Mo in the same cell, with the host's atoms taken from or given to the perfect crystal.", "known_errors": "In random cases without a gap, a second search, twice as hard and on another potential, changed the easiest direction's value by 0.03 eV on average (2% of the mean value), and by over 0.1 eV in 4 of 32, and the other direction's by 0.02 eV on average (1% of the mean value), and by over 0.1 eV in 3 of 32. In tests, mostly of metals' grain boundaries, a new search in a cell of about twice the area changed the easiest direction's value by 0.15 eV on average (8% of the mean value), and by over 0.1 eV in 7 of 12, and the other direction's by 0.13 eV on average (6% of the mean value), and by over 0.1 eV in 3 of 11. One ordered boundary or interface at 0 K isn't a real one, which is more disordered and has many routes.", "lab_check": "This sort missed its lab check, of activation energies along wires' interfaces. Differences between liners or caps were off by 0.39 eV, or 128% of their measured size. Real liners and caps are often amorphous, and ours are crystals.", "clean_interface": {"method": "r²SCAN", "surface_cells_of_wire_and_partner": [16, 13], "angle_between_their_shortest_lattice_vectors_deg": 13.9, "wire_strain_percent": 0, "partner_principal_strains_percent": [0.8, 0.8], "wire_thickness_A": 13.4, "partner_thickness_A": 9.4, "wire_atoms_in_a_full_layer": 16, "wire_atoms_added_at_the_interface": 0, "wires_outer_layers": [{"atoms": 16, "spacing_from_the_partners_first_layer_A": 2.2}], "pairs_across_the_interface": {"Ir-N": {"shortest_A": 3.36}, "Ir-Ti": {"shortest_A": 2.41, "within_3.61_A": {"pairs_per_nm2": 46.9, "mean_A": 2.88}}}, "work_of_separation_J_m2": 5.85, "work_of_parting_one_layer_within_the_wire_J_m2": 3.65, "found_by": "learned potentials' searches over translations and the number of the wire's atoms, with the lowest forms relaxed in r²SCAN. The orientation and termination were chosen, and the interface was kept sharp."}, "doubts": ["Some of these results are doubtful; see the notes after them."], "in_the_perfect_crystal": [{"defect": "Mo on a site", "searched": {"PET-MAD": {"starts": 5, "forms": 1}, "r²SCAN": {"forms": 1}}, "forms": [{"form": "A", "Mo": {"neighbours_A": {"Ir": [2.7, 2.7, 2.7, 2.7, 2.7, 2.7, 2.7, 2.7, 2.7, 2.7, 2.7, 2.71]}, "next_atom_beyond_those_A": 3.84, "Voronoi_volume_A3": 14.0, "from_the_nearest_Ir_site_A": 0.0, "Bader_charge_e": 1.23}, "over_the_lowest_form_eV": {"r²SCAN": 0.0}}], "lowest_form_over_the_lowest_state_of_Mo_here_eV": {"r²SCAN": 0.0, "PBEsol": 0.0, "RPBE": 0.0}}, {"defect": "Mo in place of Ir, with one Ir vacancy", "searched": {"PET-MAD": {"starts": 20, "forms": 6, "paths": 12}, "r²SCAN": {"forms": 4, "paths": 2}}, "forms": [{"form": "A", "Mo": {"neighbours_A": {"Ir": [2.68, 2.68, 2.68, 2.68, 2.71, 2.71, 2.71, 2.72, 2.72, 2.72, 2.72, 2.76]}, "next_atom_beyond_those_A": 3.82, "Voronoi_volume_A3": 14.0, "from_the_nearest_Ir_site_A": 0.04, "Bader_charge_e": 1.24}, "emptiest_Ir_site_before_it_was_emptied": {"neighbours_A": {"Ir": [2.72, 2.72, 2.72, 2.72, 2.72, 2.72, 2.72, 2.72, 2.72, 2.72, 2.72, 2.72]}, "next_atom_beyond_those_A": 3.84, "Voronoi_volume_A3": 14.2}, "nearest_atom_to_that_site_now_A": 2.68, "Mo_to_that_A": 5.39, "over_the_lowest_form_eV": {"r²SCAN": 0.0}}, {"form": "B", "Mo": {"neighbours_A": {"Ir": [2.7, 2.7, 2.7, 2.7, 2.7, 2.7, 2.7, 2.71, 2.71, 2.71, 2.71, 2.71]}, "next_atom_beyond_those_A": 3.84, "Voronoi_volume_A3": 14.0, "from_the_nearest_Ir_site_A": 0.0, "Bader_charge_e": 1.23}, "emptiest_Ir_site_before_it_was_emptied": {"neighbours_A": {"Ir": [2.72, 2.72, 2.72, 2.72, 2.72, 2.72, 2.72, 2.72, 2.72, 2.72, 2.72, 2.72]}, "next_atom_beyond_those_A": 3.84, "Voronoi_volume_A3": 14.2}, "nearest_atom_to_that_site_now_A": 2.66, "Mo_to_that_A": 7.19, "over_the_lowest_form_eV": {"r²SCAN": 0.05}}, {"form": "C", "Mo": {"neighbours_A": {"Ir": [2.66, 2.66, 2.66, 2.66, 2.69, 2.69, 2.71, 2.73, 2.73, 2.73, 2.73]}, "next_atom_beyond_those_A": 3.77, "Voronoi_volume_A3": 15.0, "from_the_nearest_Ir_site_A": 0.05, "Bader_charge_e": 1.23}, "emptiest_Ir_site_before_it_was_emptied": {"neighbours_A": {"Ir": [2.72, 2.72, 2.72, 2.72, 2.72, 2.72, 2.72, 2.72, 2.72, 2.72, 2.72, 2.72]}, "next_atom_beyond_those_A": 3.84, "Voronoi_volume_A3": 14.2}, "nearest_atom_to_that_site_now_A": 2.67, "Mo_to_that_A": 2.67, "over_the_lowest_form_eV": {"r²SCAN": 0.25}}], "lowest_form_over_the_lowest_state_of_Mo_here_eV": {"r²SCAN": 1.59, "PBEsol": 1.84, "RPBE": 1.51}, "main_hops": [{"hop": 1, "between_forms": ["C", "C"], "atoms_that_move_A": [["Mo", 2.61]], "Mo_at_the_top": {"neighbours_A": {"Ir": [2.46, 2.46, 2.46, 2.46, 2.94, 2.95, 2.95, 2.95]}, "next_atom_beyond_those_A": 3.58, "Voronoi_volume_A3": 17.7, "Bader_charge_e": 1.22, "moment_muB": 0.59}, "top_over_its_two_ends_eV": {"r²SCAN": [2.79, 2.79]}, "top_over_the_lowest_form_eV": {"r²SCAN": 3.04}}], "lowest_route_in_any_direction": {"hops_in_a_repeat": 5, "repeat_A": 2.72, "highest_hop": 1, "migration_barrier_eV": {"r²SCAN": 3.04, "PBEsol": 3.12, "RPBE": 2.86}}}, {"defect": "Mo as an interstitial, or on a site beside an interstitial Ir atom", "not_calculated": "The learned potential put this defect's forms, and any routes that it found, over 1 eV above another's."}], "at_the_interface": [{"defect": "Mo on a site", "searched": {"PET-MAD": {"starts": 28, "forms": 12}, "r²SCAN": {"forms": 6}}, "forms": [{"form": "A", "Mo": {"height_A": -3.32, "neighbours_A": {"Ir": [2.68, 2.69, 2.69, 2.7, 2.71, 2.72, 2.72, 2.73, 2.74, 2.74, 2.76, 2.78]}, "next_atom_beyond_those_A": 3.79, "Voronoi_volume_A3": 14.3, "from_the_nearest_Ir_site_A": 0.03, "Bader_charge_e": 1.2}, "over_the_lowest_form_eV": {"r²SCAN": 0.0}}, {"form": "B", "Mo": {"height_A": -3.32, "neighbours_A": {"Ir": [2.68, 2.69, 2.7, 2.71, 2.71, 2.72, 2.73, 2.73, 2.74, 2.74, 2.75, 2.78]}, "next_atom_beyond_those_A": 3.83, "Voronoi_volume_A3": 14.3, "from_the_nearest_Ir_site_A": 0.03, "Bader_charge_e": 1.2}, "over_the_lowest_form_eV": {"r²SCAN": 0.04}}], "lowest_form_over_the_lowest_state_of_Mo_here_eV": {"r²SCAN": 0.0, "PBEsol": 0.0, "RPBE": 0.0}}, {"defect": "Mo in place of Ir, with one Ir vacancy", "searched": {"PET-MAD": {"starts": 292, "forms": 273, "paths": 332}, "r²SCAN": {"forms": 27, "paths": 12, "further_tops_looked_at": 7}}, "forms": [{"form": "A", "Mo": {"height_A": -3.32, "neighbours_A": {"Ir": [2.68, 2.68, 2.7, 2.7, 2.71, 2.71, 2.72, 2.74, 2.74, 2.74, 2.77, 2.77]}, "next_atom_beyond_those_A": 3.79, "Voronoi_volume_A3": 14.3, "from_the_nearest_Ir_site_A": 0.03, "Bader_charge_e": 1.23}, "emptiest_Ir_site_before_it_was_emptied": {"height_A": -3.42, "neighbours_A": {"Ir": [2.68, 2.68, 2.68, 2.69, 2.69, 2.69, 2.72, 2.72, 2.72, 2.74, 2.74, 2.74]}, "next_atom_beyond_those_A": 3.82, "Voronoi_volume_A3": 14.0}, "nearest_atom_to_that_site_now_A": 2.55, "Mo_to_that_A": 5.42, "over_the_lowest_form_eV": {"r²SCAN": 0.0}}, {"form": "B", "Mo": {"height_A": -3.34, "neighbours_A": {"Ir": [2.65, 2.67, 2.67, 2.69, 2.7, 2.73, 2.73, 2.74, 2.75, 2.76, 2.77]}, "next_atom_beyond_those_A": 3.74, "Voronoi_volume_A3": 15.3, "from_the_nearest_Ir_site_A": 0.03, "Bader_charge_e": 1.2}, "emptiest_Ir_site_before_it_was_emptied": {"height_A": -3.36, "neighbours_A": {"Ir": [2.69, 2.7, 2.7, 2.7, 2.7, 2.72, 2.72, 2.73, 2.74, 2.75, 2.79, 2.8]}, "next_atom_beyond_those_A": 3.83, "Voronoi_volume_A3": 14.3}, "nearest_atom_to_that_site_now_A": 2.64, "Mo_to_that_A": 2.67, "over_the_lowest_form_eV": {"r²SCAN": 0.63}}, {"form": "C", "Mo": {"height_A": -3.34, "neighbours_A": {"Ir": [2.67, 2.67, 2.68, 2.69, 2.7, 2.7, 2.72, 2.72, 2.73, 2.76, 2.8]}, "next_atom_beyond_those_A": 3.79, "Voronoi_volume_A3": 15.2, "from_the_nearest_Ir_site_A": 0.04, "Bader_charge_e": 1.2}, "emptiest_Ir_site_before_it_was_emptied": {"height_A": -3.36, "neighbours_A": {"Ir": [2.69, 2.7, 2.7, 2.7, 2.7, 2.72, 2.72, 2.73, 2.74, 2.75, 2.79, 2.8]}, "next_atom_beyond_those_A": 3.83, "Voronoi_volume_A3": 14.3}, "nearest_atom_to_that_site_now_A": 2.62, "Mo_to_that_A": 2.67, "over_the_lowest_form_eV": {"r²SCAN": 0.64}}], "lowest_form_over_the_lowest_state_of_Mo_here_eV": {"r²SCAN": 0.99, "PBEsol": 1.29, "RPBE": 0.96}, "main_hops": [{"hop": 1, "between_forms": ["one that isn't listed", "one that isn't listed"], "atoms_that_move_A": [["Mo", 2.69]], "Mo_at_the_top": {"height_A": -3.32, "neighbours_A": {"Ir": [2.46, 2.48, 2.51, 2.55, 2.8, 2.92, 2.93, 2.94]}, "next_atom_beyond_those_A": 3.35, "Voronoi_volume_A3": 17.6, "Bader_charge_e": 1.19}, "top_over_the_lowest_form_eV": {"r²SCAN": 3.09}}, {"hop": 2, "between_forms": ["one that isn't listed", "one that isn't listed"], "atoms_that_move_A": [["Mo", 2.63]], "Mo_at_the_top": {"height_A": -3.28, "neighbours_A": {"Ir": [2.46, 2.49, 2.52, 2.54, 2.71, 2.94, 3.02, 3.03]}, "next_atom_beyond_those_A": 3.41, "Voronoi_volume_A3": 17.8, "Bader_charge_e": 1.18, "moment_muB": 0.47}, "top_over_the_lowest_form_eV": {"r²SCAN": 3.11}}, {"hop": 3, "between_forms": ["B", "C"], "atoms_that_move_A": [["Ir", 2.68]], "Ir_at_the_top": {"height_A": -3.28, "neighbours_A": {"Mo": [2.43], "Ir": [2.54, 2.56, 2.57, 2.85, 2.92, 2.93, 2.94]}, "next_atom_beyond_those_A": 3.46, "Voronoi_volume_A3": 17.9, "Bader_charge_e": -0.11}, "top_over_its_two_ends_eV": {"r²SCAN": [2.5, 2.48]}, "top_over_the_lowest_form_eV": {"r²SCAN": 3.12}}, {"hop": 4, "between_forms": ["B", "C"], "atoms_that_move_A": [["Mo", 2.65]], "Mo_at_the_top": {"height_A": -3.23, "neighbours_A": {"Ir": [2.47, 2.49, 2.49, 2.53, 2.82, 2.89, 3.05, 3.08]}, "next_atom_beyond_those_A": 3.44, "Voronoi_volume_A3": 17.9, "Bader_charge_e": 1.18, "moment_muB": 0.59}, "top_over_its_two_ends_eV": {"r²SCAN": [2.51, 2.5]}, "top_over_the_lowest_form_eV": {"r²SCAN": 3.14}}], "lowest_route_along_[-101]": {"hops_in_a_repeat": 29, "repeat_A": {"[-101]": 10.87, "[1-21]": 0.0}, "highest_hop": 4, "migration_barrier_eV": {"r²SCAN": 3.14, "PBEsol": 3.19, "RPBE": 2.95}}, "lowest_route_along_[1-21]": {"hops_in_a_repeat": 29, "repeat_A": {"[-101]": 5.44, "[1-21]": 9.42}, "highest_hop": 4, "migration_barrier_eV": {"r²SCAN": 3.14, "PBEsol": 3.19, "RPBE": 2.95}}}, {"defect": "Mo as an interstitial, or on a site beside an interstitial Ir atom", "not_calculated": "The learned potential put this defect's forms, and any routes that it found, over 1 eV above another's."}], "result": {"in the perfect crystal": {"carried_in_r²SCAN_by": "Mo in place of Ir, with one Ir vacancy", "activation_energy_eV": {"r²SCAN": 4.63, "PBEsol": 4.96, "RPBE": 4.38}}, "along [-101]": {"carried_in_r²SCAN_by": "Mo in place of Ir, with one Ir vacancy", "activation_energy_eV": {"r²SCAN": 4.13, "PBEsol": 4.48, "RPBE": 3.92}}, "along [1-21]": {"carried_in_r²SCAN_by": "Mo in place of Ir, with one Ir vacancy", "activation_energy_eV": {"r²SCAN": 4.13, "PBEsol": 4.48, "RPBE": 3.92}}, "segregation_energy_eV_negative_if_bound": {"r²SCAN": 0.22, "PBEsol": 0.17, "RPBE": 0.19}, "easiest_top_over_the_lowest_state_in_the_perfect_crystal_eV": {"r²SCAN": 4.36, "PBEsol": 4.65, "RPBE": 4.1}, "easiest_direction_less_the_perfect_crystal_eV": {"r²SCAN": -0.5, "PBEsol": -0.48, "RPBE": -0.46}, "agreement": "The methods agree on the sign. In r²SCAN, PBEsol and RPBE the activation energy is lower along the interface. They span 0.04 eV, or 8% of the largest.", "with_the_segregation_energy_counted": {"about": "That difference plus the segregation energy is the change in the activation energy of the flux of Mo, while it's dilute and in equilibrium with the perfect crystal. A strongly bound one soon fills its sites, and then gains less.", "easiest_direction_less_the_perfect_crystal_eV": {"r²SCAN": -0.27, "PBEsol": -0.31, "RPBE": -0.27}, "agreement": "The methods agree on the sign. In r²SCAN, PBEsol and RPBE that flux has a lower activation energy along the interface. They span 0.04 eV, or 13% of the largest."}, "log10_rates": {"about": "The common logarithm of (kT/h) exp(−E/kT), per second, with that activation energy as E. The prefactor is assumed, and entropies and correlation are left out, so it may be off by a few powers of ten.", "at_100_C": {"easiest direction": {"r²SCAN": -42.9, "PBEsol": -47.6, "RPBE": -40.1, "spread": 7.5}, "perfect crystal": {"r²SCAN": -49.6, "PBEsol": -54.1, "RPBE": -46.3, "spread": 7.8}}, "at_400_C": {"easiest direction": {"r²SCAN": -17.8, "PBEsol": -20.4, "RPBE": -16.2, "spread": 4.2}, "perfect crystal": {"r²SCAN": -21.5, "PBEsol": -24.0, "RPBE": -19.6, "spread": 4.4}}}}, "structures": {"of": "Mo in place of Ir, with one Ir vacancy, at the interface, relaxed in r²SCAN", "cell_A": [[10.8748, 0.0, 0.0], [-5.4374, 9.4178, 0.0], [5.4374, -3.1393, 22.7769]], "interface_at_z_A": 11.39, "symbols": "N N N N N N N N N N N N N Ti Ti Ti Ti Ti Ti Ti Ti Ti Ti Ti Ti Ti Ir Ir Ir Ir Ir Ir Ir Ir Ir Ir Ir Ir Ir Ir Ir Ir Ti Ti Ti Ti Ti Ti Ti Ti Ti Ti Ti Ti Ti N N N N N N N N N N N N N Ti Ti Ti Ti Ti Ti Ti Ti Ti Ti Ti Ti Ti N N N N N N N N N N N N N Ti Ti Ti Ti Ti Ti Ti Ti Ti Ti Ti Ti Ti Ir Ir Ir Ir Ir Ir Ir Ir Ir Ir Ir Ir Ir Ir Ir Ir Ir Ir Ir Ir Ir Ir Ir Ir Ir Ir Ir Ir Ir Ir Ir Ir Ir Ir Ir Ir Ir Ir Ir Ir Ir Ir Ir Ir Ir Ir Ir Ir Ir Ir Ir Ir Ir Ir Ir Ir Ir Ir Ir Ir Ir Ir Ir Ir Ir Ir Ir Ir Ir Ir Ir Ir Ir Ir Ir Ir Ir Ir Mo", "lowest_form_A": [[10.06, 3.41, 18.51], [12.15, 1.18, 18.54], [2.07, 4.09, 18.52], [14.24, -1.0, 18.51], [4.22, 1.89, 18.58], [4.96, 4.81, 18.58], [-0.0, 6.28, 18.48], [6.3, -0.26, 18.52], [7.12, 2.71, 18.58], [7.94, 5.58, 18.52], [8.32, -2.42, 18.51], [9.21, 0.51, 18.54], [11.26, -1.7, 18.54], [8.82, 2.23, 19.69], [10.87, -0.0, 19.68], [11.68, 2.86, 19.7], [12.95, -2.13, 19.7], [2.96, 0.66, 19.69], [3.66, 3.53, 19.69], [9.62, 5.13, 19.69], [5.07, -1.48, 19.69], [5.98, 1.4, 19.69], [6.66, 4.48, 19.69], [1.62, 5.77, 19.69], [8.0, -0.73, 19.7], [4.53, 6.53, 19.69], [-0.0, 6.28, 21.84], [4.01, -0.76, 21.88], [2.68, 1.65, 21.89], [1.41, 3.98, 21.88], [2.77, 6.32, 21.88], [6.72, -0.77, 21.88], [5.36, 1.6, 22.01], [4.14, 3.97, 22.01], [5.53, 6.27, 21.89], [9.54, -0.8, 21.83], [8.1, 1.49, 21.89], [6.81, 3.85, 22.01], [8.18, 6.21, 21.88], [12.23, -0.75, 21.83], [10.84, 1.55, 21.83], [9.53, 3.86, 21.88], [7.48, 7.2, 12.49], [9.61, 4.92, 12.42], [4.9, -1.38, 12.44], [0.89, 2.88, 12.5], [1.8, 5.85, 12.43], [7.92, -0.67, 12.49], [2.87, 0.74, 12.48], [3.82, 3.64, 12.5], [4.64, 6.55, 12.49], [10.87, -0.01, 12.51], [5.81, 1.48, 12.5], [6.69, 4.29, 12.5], [8.79, 2.12, 12.48], [-1.68, 6.72, 13.57], [0.45, 4.6, 13.57], [1.22, 7.5, 13.57], [2.54, 2.41, 13.68], [3.37, 5.32, 13.66], [9.6, -1.19, 13.65], [4.58, 0.25, 13.66], [5.43, 3.14, 13.71], [6.26, 6.0, 13.68], [12.53, -0.52, 13.64], [7.51, 0.99, 13.68], [8.36, 3.84, 13.66], [10.48, 1.69, 13.64], [7.95, 5.54, 14.83], [10.05, 3.38, 14.84], [-0.0, 6.27, 14.76], [12.14, 1.2, 14.87], [2.1, 4.11, 14.84], [2.92, 7.01, 14.84], [3.34, -0.98, 14.84], [4.18, 1.92, 14.86], [5.01, 4.83, 14.86], [11.28, -1.7, 14.87], [6.26, -0.24, 14.84], [7.11, 2.66, 14.86], [9.2, 0.5, 14.87], [9.63, 5.07, 16.06], [11.72, 2.9, 16.08], [1.66, 5.8, 16.06], [2.93, 0.71, 16.1], [3.76, 3.62, 16.11], [4.58, 6.52, 16.1], [5.01, -1.46, 16.06], [5.86, 1.45, 16.11], [6.69, 4.35, 16.11], [12.96, -2.19, 16.08], [7.94, -0.72, 16.08], [8.79, 2.18, 16.1], [10.87, -0.0, 16.09], [8.36, 3.87, 17.34], [10.47, 1.7, 17.31], [0.42, 4.59, 17.32], [12.55, -0.5, 17.32], [2.51, 2.4, 17.33], [3.33, 5.31, 17.34], [9.2, 6.75, 17.32], [4.61, 0.23, 17.34], [5.44, 3.14, 17.38], [6.26, 6.04, 17.33], [6.68, -1.93, 17.32], [7.54, 0.97, 17.33], [9.6, -1.2, 17.32], [-4.08, 8.65, 1.39], [-0.02, 1.56, 1.39], [-1.4, 3.92, 1.41], [-2.72, 6.32, 1.4], [-1.34, 8.67, 1.41], [2.7, 1.57, 1.38], [1.32, 3.9, 1.4], [-0.0, 6.28, 1.45], [1.4, 8.61, 1.4], [5.46, 1.57, 1.37], [4.06, 3.9, 1.37], [2.74, 6.24, 1.41], [4.09, 8.62, 1.4], [8.16, 1.56, 1.37], [6.78, 3.94, 1.37], [5.44, 6.29, 1.37], [-2.72, 7.86, 3.6], [1.35, 0.79, 3.59], [-0.03, 3.14, 3.6], [-1.37, 5.5, 3.62], [0.0, 7.85, 3.62], [4.08, 0.8, 3.61], [2.71, 3.14, 3.61], [1.35, 5.48, 3.62], [2.73, 7.83, 3.62], [6.79, 0.78, 3.61], [5.44, 3.14, 3.57], [4.08, 5.48, 3.61], [5.44, 7.85, 3.59], [9.51, 0.78, 3.6], [8.14, 3.14, 3.6], [6.8, 5.5, 3.6], [-1.36, 7.06, 5.84], [2.72, 0.01, 5.83], [1.36, 2.34, 5.83], [-0.01, 4.72, 5.84], [1.34, 7.05, 5.86], [5.45, -0.01, 5.83], [4.07, 2.34, 5.85], [2.7, 4.7, 5.83], [4.08, 7.06, 5.82], [8.17, 0.0, 5.82], [6.79, 2.36, 5.82], [5.42, 4.7, 5.82], [6.79, 7.08, 5.82], [10.87, 0.0, 5.82], [9.52, 2.36, 5.81], [8.15, 4.73, 5.82], [2.73, 6.24, 8.0], [4.12, -0.76, 8.0], [1.35, 3.9, 8.01], [6.84, -0.76, 8.01], [5.45, 1.58, 8.04], [4.06, 3.89, 8.04], [5.42, 6.26, 8.04], [9.53, -0.8, 8.04], [8.15, 1.59, 8.04], [6.77, 3.94, 8.04], [8.12, 6.3, 8.0], [12.25, -0.75, 8.04], [10.87, 1.57, 8.04], [9.47, 3.93, 7.99], [1.24, 5.52, 10.07], [0.04, 7.75, 10.07], [4.15, 0.76, 10.3], [2.67, 3.12, 10.31], [4.03, 5.45, 10.32], [2.73, 7.78, 10.27], [6.86, 0.77, 10.33], [5.43, 3.14, 10.35], [6.78, 5.55, 10.32], [5.46, 7.87, 10.35], [9.52, 0.76, 10.34], [8.13, 3.2, 10.3], [-1.29, 5.59, 10.05], [-2.65, 7.9, 10.28], [1.33, 0.8, 10.33], [-0.07, 3.17, 10.28], [2.74, 1.56, 8.06]], "top_of_the_easiest_route_A": [[10.06, 3.41, 18.51], [12.15, 1.18, 18.54], [2.07, 4.09, 18.52], [14.24, -1.0, 18.51], [4.22, 1.89, 18.58], [4.96, 4.81, 18.58], [-0.0, 6.28, 18.48], [6.3, -0.26, 18.52], [7.12, 2.71, 18.58], [7.94, 5.58, 18.52], [8.32, -2.42, 18.51], [9.21, 0.51, 18.54], [11.26, -1.7, 18.54], [8.82, 2.23, 19.69], [10.87, -0.0, 19.68], [11.68, 2.86, 19.7], [12.95, -2.13, 19.7], [2.96, 0.66, 19.69], [3.66, 3.53, 19.69], [9.62, 5.13, 19.69], [5.07, -1.48, 19.69], [5.98, 1.4, 19.69], [6.66, 4.48, 19.69], [1.62, 5.77, 19.69], [8.0, -0.73, 19.7], [4.53, 6.53, 19.69], [-0.0, 6.28, 21.84], [4.01, -0.76, 21.88], [2.68, 1.65, 21.89], [1.41, 3.98, 21.88], [2.77, 6.32, 21.88], [6.72, -0.77, 21.88], [5.36, 1.6, 22.01], [4.14, 3.97, 22.01], [5.53, 6.27, 21.89], [9.54, -0.8, 21.83], [8.1, 1.49, 21.89], [6.81, 3.85, 22.01], [8.18, 6.21, 21.88], [12.23, -0.75, 21.83], [10.84, 1.55, 21.83], [9.53, 3.86, 21.88], [7.48, 7.18, 12.48], [9.66, 4.96, 12.49], [4.91, -1.43, 12.5], [0.89, 2.89, 12.49], [1.78, 5.87, 12.5], [7.93, -0.66, 12.49], [2.89, 0.73, 12.44], [3.76, 3.66, 12.56], [4.64, 6.56, 12.5], [10.88, 0.0, 12.5], [5.8, 1.48, 12.5], [6.69, 4.29, 12.52], [8.79, 2.14, 12.42], [-1.69, 6.71, 13.61], [0.47, 4.6, 13.62], [1.22, 7.52, 13.61], [2.53, 2.4, 13.68], [3.37, 5.33, 13.69], [9.6, -1.18, 13.64], [4.57, 0.24, 13.65], [5.43, 3.14, 13.72], [6.25, 6.01, 13.69], [12.54, -0.51, 13.64], [7.51, 1.01, 13.65], [8.37, 3.84, 13.65], [10.47, 1.7, 13.63], [7.94, 5.54, 14.84], [10.04, 3.37, 14.85], [0.0, 6.28, 14.81], [12.14, 1.2, 14.86], [2.09, 4.11, 14.86], [2.92, 7.02, 14.85], [3.33, -0.98, 14.84], [4.18, 1.92, 14.86], [5.01, 4.82, 14.88], [11.27, -1.69, 14.87], [6.26, -0.23, 14.83], [7.11, 2.66, 14.85], [9.2, 0.5, 14.85], [9.62, 5.07, 16.07], [11.72, 2.89, 16.09], [1.67, 5.8, 16.08], [2.93, 0.71, 16.1], [3.76, 3.61, 16.12], [4.58, 6.52, 16.1], [5.01, -1.45, 16.07], [5.86, 1.45, 16.11], [6.69, 4.35, 16.11], [12.96, -2.18, 16.08], [7.94, -0.71, 16.08], [8.79, 2.19, 16.09], [10.87, 0.0, 16.09], [8.36, 3.88, 17.34], [10.47, 1.69, 17.31], [0.42, 4.59, 17.33], [12.54, -0.5, 17.32], [2.51, 2.39, 17.33], [3.33, 5.31, 17.34], [9.2, 6.75, 17.33], [4.61, 0.23, 17.34], [5.44, 3.14, 17.38], [6.26, 6.04, 17.33], [6.68, -1.93, 17.32], [7.54, 0.98, 17.33], [9.6, -1.2, 17.32], [-4.08, 8.66, 1.38], [-0.02, 1.56, 1.38], [-1.4, 3.92, 1.4], [-2.73, 6.33, 1.4], [-1.35, 8.67, 1.4], [2.7, 1.57, 1.37], [1.33, 3.89, 1.4], [-0.02, 6.28, 1.46], [1.4, 8.61, 1.4], [5.46, 1.57, 1.37], [4.07, 3.9, 1.36], [2.75, 6.23, 1.41], [4.1, 8.62, 1.38], [8.16, 1.55, 1.36], [6.78, 3.94, 1.37], [5.44, 6.29, 1.37], [-2.73, 7.87, 3.61], [1.35, 0.8, 3.59], [-0.03, 3.13, 3.6], [-1.38, 5.5, 3.61], [0.0, 7.86, 3.61], [4.08, 0.81, 3.6], [2.72, 3.14, 3.6], [1.36, 5.48, 3.6], [2.73, 7.83, 3.6], [6.8, 0.77, 3.57], [5.44, 3.13, 3.6], [4.08, 5.47, 3.6], [5.44, 7.84, 3.6], [9.51, 0.77, 3.59], [8.14, 3.14, 3.58], [6.78, 5.48, 3.61], [-1.37, 7.08, 5.8], [2.73, 0.01, 5.82], [1.37, 2.35, 5.81], [-0.02, 4.71, 5.8], [1.35, 7.06, 5.79], [5.44, 0.01, 5.82], [4.11, 2.34, 5.86], [2.71, 4.7, 5.81], [4.08, 7.04, 5.82], [8.16, -0.02, 5.79], [6.82, 2.33, 5.81], [5.46, 4.66, 5.89], [6.77, 7.05, 5.83], [10.88, -0.0, 5.82], [9.52, 2.37, 5.8], [8.13, 4.71, 5.82], [-0.04, 6.3, 7.96], [4.1, -0.74, 7.99], [2.74, 1.58, 8.04], [1.29, 3.91, 8.01], [2.68, 6.27, 8.01], [6.81, -0.75, 7.98], [3.97, 3.95, 8.05], [5.44, 6.24, 8.06], [9.54, -0.85, 8.04], [8.27, 1.5, 7.97], [8.11, 6.32, 8.0], [12.24, -0.76, 8.05], [10.89, 1.58, 8.04], [9.42, 3.96, 7.98], [1.24, 5.48, 10.18], [0.02, 7.89, 10.14], [4.14, 0.84, 10.23], [2.63, 3.13, 10.34], [3.98, 5.49, 10.32], [2.7, 7.82, 10.27], [6.8, 0.84, 10.23], [5.34, 3.22, 10.51], [6.77, 5.59, 10.35], [5.43, 7.89, 10.35], [9.49, 0.76, 10.34], [8.02, 3.25, 10.18], [-1.43, 5.58, 10.15], [-2.69, 7.97, 10.3], [1.29, 0.83, 10.35], [-0.16, 3.16, 10.3], [6.13, 2.74, 8.16]]}, "notes_on_the_results": {"doubts": ["For Mo in place of Ir, with one Ir vacancy, at the interface: the host can rebuild around it into a structure that is 0.81 eV lower in r²SCAN, at the relaxations' settings. That was set aside, so its forms here are only metastable, and a route through rebuilt ones might have a lower top."]}, "run_times": ["search for forms and paths on the learned potential PET-MAD, 18 runs (107 to 187 atoms): 2 to 2,182 s each on 8 vCPUs (AMD EPYC, AMD EPYC 9755, Intel Xeon).", "search for forms and paths on the learned potential PET-MAD, 3 runs (186 to 188 atoms): 30 to 9,896 s each on 16 vCPUs (AMD EPYC, AMD EPYC 9755).", "force constants on the learned potential PET-MAD, from which DFT's optimiser starts, 19 runs (186 to 187 atoms): 57 to 512 s each on 8 vCPUs (AMD EPYC, AMD EPYC 9755, Intel Xeon).", "r²SCAN relaxations of forms, paths and saddles in the DFT code, 20 runs (186 to 187 atoms): 18 to 188 s each on one H100.", "r²SCAN single point, with a search for lower electronic states, in the DFT code, 14 runs (107 to 187 atoms): 45 to 242 s each on one H100.", "PBEsol stresses of the perfect crystal, for its lattice, in the DFT code (1 atoms): 5 s on 16 vCPUs (AMD EPYC).", "PBEsol single point, with a search for lower electronic states, in the DFT code, 9 runs (107 to 187 atoms): 23 to 51 s each on one H100.", "RPBE stresses of the perfect crystal, for its lattice, in the DFT code (1 atoms): 5 s on 16 vCPUs (AMD EPYC).", "RPBE single point, with a search for lower electronic states, in the DFT code, 9 runs (107 to 187 atoms): 26 to 63 s each on one H100.", "r²SCAN single point, with a search for lower electronic states, in the DFT code, 2 runs (108 to 187 atoms): 49 to 126 s each on one H200.", "PBEsol single point, with a search for lower electronic states, in the DFT code, 2 runs (108 to 187 atoms): 20 to 70 s each on one H200.", "RPBE single point, with a search for lower electronic states, in the DFT code, 2 runs (108 to 187 atoms): 27 to 78 s each on one H200.", "r²SCAN relaxations of forms, paths and saddles in the DFT code, 7 runs (107 to 108 atoms): 246 to 1,227 s each on 8 vCPUs (AMD EPYC, AMD EPYC 9755, Intel Xeon, Intel Xeon Platinum 8488C)."]}